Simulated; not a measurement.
{"series": "Ru at the Σ3 (111)[1-10] symmetric tilt boundary of bcc metals", "what_changes": "the host", "about": "These values are gathered from the members' own records, and the series may have further members that aren't given here. A pair of members is compared in the methods that have both. The methods disagree on it if two put it in opposite orders, each by more than any stated margin, and it's otherwise too close to tell if one is within that margin. Signs are counted likewise. A percentage is null where the mean size is within the margin. Agreement between methods doesn't show that they're right.", "quantities": [{"quantity": "segregation energy, in eV: the guest's lowest form at the boundary less its lowest in the bulk, so negative where it's bound", "methods_and_checks": ["r²SCAN relaxations, from a learned potential's search, with the other methods as single points on those structures, scaled to their own lattices. They're at 0 K, with one guest in a small periodic cell. In our tests on 14 cases in metals, twice the area moved the lowest segregation energy by 0.04 eV on average (6% of the mean size, and at most 0.20 eV), and the change in the work of separation by 0.05 eV on average (5% of the mean size, and at most 0.39 eV). Harder searches on other potentials found a form over 0.05 eV lower, in the bulk or at the boundary, in none of 40 random cases, and on the faces in 1 of 40. This sort missed its lab check, of segregation energies in metals. Differences between guests' enthalpies in one metal were off by 0.43 eV, or 139% of their measured size. The median of three of our higher-energy boundaries stood for a polycrystal. Ours is the lowest site's energy at 0 K, while a measurement is made hot, and averages over many sites."], "members": [{"member": "Mo", "r²SCAN": -1.18, "PBEsol": -1.12, "RPBE": -1.08}, {"member": "W", "r²SCAN": -1.54, "PBEsol": -1.47, "RPBE": -1.4}], "agreement": {"margin": 0.05, "all methods": {"on_each_member's_sign": {"agree": 2, "disagree": 0}, "on_each_pair's_order": {"agree": 1, "disagree": 0}}, "PBEsol against r²SCAN": {"on_each_member's_sign": {"agree": 2, "disagree": 0}, "on_each_pair's_order": {"agree": 1, "disagree": 0}, "mean_difference": 0.065, "mean_absolute_difference_as_percent_of_the_mean_size": 4.8, "mean_absolute_difference_in_changes_between_members_as_percent_of_their_mean_size": 2.8}, "RPBE against r²SCAN": {"on_each_member's_sign": {"agree": 2, "disagree": 0}, "on_each_pair's_order": {"agree": 1, "disagree": 0}, "mean_difference": 0.12, "mean_absolute_difference_as_percent_of_the_mean_size": 8.8, "mean_absolute_difference_in_changes_between_members_as_percent_of_their_mean_size": 11.1}}}, {"quantity": "change in the ideal work of separation, in eV for each guest, when the boundary is parted into two free faces, with the guest in its lowest form on or just under either face", "methods_and_checks": ["r²SCAN relaxations, from a learned potential's search, with the other methods as single points on those structures, scaled to their own lattices. They're at 0 K, with one guest in a small periodic cell. In our tests on 14 cases in metals, twice the area moved the lowest segregation energy by 0.04 eV on average (6% of the mean size, and at most 0.20 eV), and the change in the work of separation by 0.05 eV on average (5% of the mean size, and at most 0.39 eV). Harder searches on other potentials found a form over 0.05 eV lower, in the bulk or at the boundary, in none of 40 random cases, and on the faces in 1 of 40. This sort passed its lab check, of the sign of a guest's effect on cohesion in metals. Most of those measurements are loose, and the size of the change is unchecked."], "members": [{"member": "Mo", "r²SCAN": 0.33, "PBEsol": 0.36, "RPBE": 0.24}, {"member": "W", "r²SCAN": -0.1, "PBEsol": 0.0, "RPBE": -0.14}], "agreement": {"margin": 0.05, "all methods": {"on_each_member's_sign": {"agree": 1, "disagree": 0, "too_close_to_tell": 1}, "on_each_pair's_order": {"agree": 1, "disagree": 0}}, "PBEsol against r²SCAN": {"on_each_member's_sign": {"agree": 1, "disagree": 0, "too_close_to_tell": 1}, "on_each_pair's_order": {"agree": 1, "disagree": 0}, "mean_difference": 0.065, "mean_absolute_difference_as_percent_of_the_mean_size": 30.2, "mean_absolute_difference_in_changes_between_members_as_percent_of_their_mean_size": 16.3}, "RPBE against r²SCAN": {"on_each_member's_sign": {"agree": 2, "disagree": 0}, "on_each_pair's_order": {"agree": 1, "disagree": 0}, "mean_difference": -0.065, "mean_absolute_difference_as_percent_of_the_mean_size": 30.2, "mean_absolute_difference_in_changes_between_members_as_percent_of_their_mean_size": 11.6}}}]}